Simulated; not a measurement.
{"formula": "Y2NbIr3", "space_group": "P6_3/mmc", "property": "orbital make-up of the electronic states", "method": {"name": "r²SCAN, with Löwdin's projections of the states", "program": "our DFT code", "known_error": "In our tests on 61 crystals, our DFT code and VASP agreed within 0.05 eV on a centre and 1 point on a share nine times in ten, but another choice of orbitals often changes a share by 10 to 60% of itself, and typically moves a centre by 0.1 eV, or by 0.3 for an early metal's d and 0.7 for a metal's p."}, "notes": ["Our DFT code projects the states on free atoms' orbitals, made orthogonal by Löwdin's method, and our own script averages over energy, so counts and shares are approximate.", "A shell's centre is the mean energy of the middle 80% of its filled states, over all its element's atoms, and its marks are the means around their 10% and 90% points. Its count includes its share of the bonds, so a formally empty shell has one too.", "Energies are from the Fermi level, and states are counted down to −12 eV, or −17 for Y 4d and Nb 4d. A shell may have gaps between its marks, so its centre is a mean and needn't be a level. Weight in a distant band can pull a mark far out, and the centre too.", "Densities of states are of both spins, and are converged to about 5%, except beside narrow peaks and in dips. Those at the Fermi level are averaged over about 0.1 eV, so beside a steep edge they take in its tail.", "The rest of the states lies in shells that aren't named, such as most elements' outer s, or in no orbital, as between the atoms. Most metals' empty p shells aren't projected on, so their neighbours' counts and shares take in part of that weight.", "The d shell of Y is wide enough to take in part of the neighbours' states, so its weight in the filled states and at the Fermi level can be too high.", "These states are calculated without spin–orbit coupling, which would split Ir 5d."], "structure": {"cell": {"a": 5.607, "c": 8.258}, "sites": [["Y", "4f", "1/3", "2/3", 0.0629], ["Nb", "2a", 0, 0, 0], ["Ir", "6h", 0.8274, 0.6548, 0.25]], "relaxed_in": "r²SCAN", "starting_structure": "a guess, made by putting other elements into another crystal's structure, and relaxing or resizing it with learned potentials"}, "values": {"filled_shells": {"Y 4d": {"electrons_per_atom": 2.1, "centre_eV": -2.68, "lower_mark_eV": -5.1, "upper_mark_eV": -0.5}, "Nb 4d": {"electrons_per_atom": 4.2, "centre_eV": -2.85, "lower_mark_eV": -5.0, "upper_mark_eV": -0.5}, "Ir 5d": {"electrons_per_atom": 7.9, "centre_eV": -3.11, "lower_mark_eV": -4.8, "upper_mark_eV": -1.2}}, "states_at_the_fermi_level_per_eV_per_atom": 0.66, "mean_states_per_eV_per_atom_in_ranges_from_the_fermi_level": {"−1.5 to 0 eV": 0.77, "−0.3 to 0 eV": 0.58, "0 to 0.3 eV": 0.68, "0 to 1.5 eV": 0.69}, "shares_at_the_fermi_level_percent": {"Ir 5d": 33, "Y 4d": 28, "Nb 4d": 23, "the rest": 15}, "states_at_the_fermi_level_per_eV_per_atom_of_its_element": {"Y 4d": 0.55, "Nb 4d": 0.92, "Ir 5d": 0.44}}, "ground_state": {"method": "r²SCAN", "program": "our DFT code", "energy_above_hull_meV_per_atom": 0, "magnetic_order": "none"}, "notes_on_the_results": {"notes": ["Within 1.5 eV of the Fermi level the density of states, per eV and atom and averaged over about 0.1 eV, is highest (1.31) at +1.40 eV. Within 1.5 eV of the Fermi level it is lowest (0.34) at +0.90 eV."]}, "run_times": {"this_property": ["Our DFT code, r²SCAN single point with density of states (12 atoms, 320 k-points, 1,568-point k-mesh for the density of states): 15 s on 16 vCPUs (AMD EPYC)."]}}